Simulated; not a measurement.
{"formula": "Ba2YTaO6", "space_group": "C2/m", "property": "orbital make-up of the electronic states", "method": {"name": "r²SCAN, with Löwdin's projections of the states", "program": "our DFT code", "known_error": "In our tests on 61 crystals, our DFT code and VASP agreed within 0.05 eV on a centre and 1 point on a share nine times in ten, but another choice of orbitals often changes a share by 10 to 60% of itself, and typically moves a centre by 0.1 eV, or by 0.3 for an early metal's d and 0.7 for a metal's p."}, "notes": ["Our DFT code projects the states on free atoms' orbitals, made orthogonal by Löwdin's method, and our own script averages over energy, so counts and shares are approximate.", "A shell's centre is the mean energy of the middle 80% of its filled states, over all its element's atoms, and its marks are the means around their 10% and 90% points. Its count includes its share of the bonds, so a formally empty shell has one too.", "What a shell has below the lowest energy that is counted, as in the 2s bands of N, O and F, is left out, so its count can be short.", "Energies are from the valence-band top, and states are counted down to −12 eV, or −17 for Ba 5p. A shell may have gaps between its marks, so its centre is a mean and needn't be a level. Weight in a distant band can pull a mark far out, and the centre too.", "The shares of the highest filled and the lowest empty state are means over any states that are degenerate with them. Those within 0.3 eV can differ, since a flatter band nearby can outweigh that state.", "The rest of the states lies in shells that aren't named, such as most elements' outer s, or in no orbital, as between the atoms. Most metals' empty p shells aren't projected on, so their neighbours' counts and shares take in part of that weight.", "The empty d shell of Ba is projected on for the shares, and not for the counts.", "The d shells of Ba and Y are wide enough to take in part of the neighbours' states, so their weight in the filled states can be too high.", "These states are calculated without spin–orbit coupling, which would split Ba 5p and Ta 5d.", "The remaining notes are on the crystal's structure and ground state.", "In a wide-gap oxide of Ti, V, Nb, Ta, Mo or W, the gap in r²SCAN is typically 0 to 15% below the measured edge of absorption, by our tests."], "structure": {"cell": {"a": 10.344, "b": 5.973, "c": 5.989, "beta": 125.33}, "sites": [["Ba", "4i", 0.2498, 0, 0.7489], ["Y", "2a", 0, 0, 0], ["Ta", "2d", 0, 0.5, 0.5], ["O", "4i", 0.2647, 0, 0.2299], ["O", "8j", 0.0178, 0.2641, 0.2829]], "relaxed_in": "r²SCAN", "starting_structure": "a guess, made by putting other elements into another crystal's structure, and relaxing or resizing it with learned potentials"}, "values": {"filled_shells": {"Ba 5p": {"electrons_per_atom": 5.9, "centre_eV": -10.63, "lower_mark_eV": -10.8, "upper_mark_eV": -9.9}, "Y 4d": {"electrons_per_atom": 1.3, "centre_eV": -2.32, "lower_mark_eV": -5.6, "upper_mark_eV": -0.9}, "Ta 5d": {"electrons_per_atom": 2.4, "centre_eV": -3.1, "lower_mark_eV": -3.9, "upper_mark_eV": -2.6}, "O 2p": {"electrons_per_atom": 5.1, "centre_eV": -1.63, "lower_mark_eV": -3.4, "upper_mark_eV": -0.4}}, "shares_within_0.3_eV_of_the_valence_band_top_percent": {"O 2p": 96, "Ba 5d": 2, "the rest": 2}, "shares_within_0.3_eV_of_the_conduction_band_bottom_percent": {"Ta 5d": 54, "Y 4d": 28, "Ba 5d": 10, "O 2p": 6, "the rest": 2}, "shares_of_the_highest_filled_state_percent": {"O 2p": 98, "Ba 5d": 1, "the rest": 1}, "shares_of_the_lowest_empty_state_percent": {"Ta 5d": 48, "Y 4d": 32, "Ba 5d": 13, "O 2p": 6, "the rest": 1}}, "ground_state": {"method": "r²SCAN", "program": "our DFT code", "energy_above_hull_meV_per_atom": 0, "magnetic_order": "none"}, "notes_on_the_results": {"notes": ["The highest energy at which Ba 5p holds most of the states is −10.43 eV, and the next band begins 6.50 eV above that."]}, "run_times": {"this_property": ["Our DFT code, r²SCAN single point with density of states, 2 runs (10 atoms, 6×6×6 k-mesh, 13×13×13 k-mesh for the density of states): 32 to 33 s each on 16 vCPUs (AMD EPYC).", "Of these, the runs added for the analysis of the shells (methods run: r²SCAN) used 8.8 vCPU-minutes.", "Of these, the runs added for the analysis of the band edges (methods run: r²SCAN) used 8.5 vCPU-minutes.", "A calculation may also rest on runs that weren't added for it."]}}